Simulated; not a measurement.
{"title": "Ordered monolayers of R–OH (R = dodecyl) on bare tetragonal SrTiO₃(001), TiO₂-ended", "method": "Plane-wave PAW DFT in VASP 6.6.1, at 0 K with no vibrations. rev-vdW-DF2 relaxed the structures, and r²SCAN+rVV10, optB88-vdW and BEEF-vdW are single points on those. The three vdW-DFs use VASP's recommended PAW datasets at 500 eV, and r²SCAN+rVV10 harder ones at 600 eV. The single points have real-space projectors, a dipole correction and on a metal a finer mesh of k-points than the relaxations. Smearing is Gaussian, of 0.15 eV on a metal and otherwise 0.03, and energies are extrapolated to none. At each density, rigid molecules with extended chains were packed from random starts, the learned potential PET-MAD-S with D3 relaxed and varied the best of those, and DFT relaxed the lowest few. The free molecule is the lowest of up to four conformers, with its chain extended. A second search on the potential began from the lowest arrangements of the heads and their protons that it had found with ethyl tails. Where a layer seemed to lie too high it had a further start, which was built from a like layer with another tail or on a like face, or came from a longer search on the potential.", "known_errors": "This kind of calculation missed our marks against measured monolayers, each of which was compared at its measured density, or else at the one with the lowest energy per molecule. For 33 layers the change of work function was off by 0.5 to 0.6 eV (69 to 87%, by the functional), mostly too negative, which is about as poor as guessing one value. Only 8 of those were measured from a clean face, and there rev-vdW-DF2 was off by 0.4 eV (56%). The tilts of 22 were off by 23° (109%), mostly too large. The thicknesses of 13 were off by 18%, and the densities of 18 by 19%, both mostly too small. The energies are unchecked. A second, harder search of 55 random layers found a packing over 0.1 eV lower for 3 of them, by up to 0.3 eV (16%). It moved their changes of work function, which depend strongly on the packing, by about 0.14 eV (12%) on average, and by up to 1.6 eV. Finer k-points moved 16 layers' energies by at most 0.02 eV (0.3% on average). The layer is a perfect crystal with at most three molecules in its cell, on a flat face. So small a cell can space the heads unevenly, which overstates a layer's crowding. A real layer has disordered chains, domains and pinholes, and may rebuild the face, as thiolates do on Cu, Ag and Au by binding adatoms. The search started from the stated form of the head, with acidic protons free to move, so another form may be lower. No barrier to forming the layer, or to its falling apart, was calculated. The energies leave out the entropy that a gas loses on binding, and any solvent, so they don't by themselves say which density forms. ", "face": {"name": "bare tetragonal SrTiO₃(001), TiO₂-ended", "made": "The slab was cut from the bulk crystal, with 5 planes, of which the lowest 2 are held. Its back is bare and relaxed. It keeps the lattice constants of r²SCAN+rVV10, and was relaxed again in each layer's own cell.", "caveat": "This slab is the plain cut of the crystal's low-temperature form, and leaves out any reconstruction of the real face."}, "molecule": {"formula": "C₁₂H₂₆O", "smiles": "OCCCCCCCCCCCC", "R": "dodecyl"}, "equation": "R–OH → RO* + H*", "notation": "* marks what is on the face, and a negative energy is downhill from the clean face and the gas. The H* is on one of the face's anions. A tilt is from the face's normal, and the thickness runs from the clean face's highest atom to each molecule's highest, both other than H, and is averaged over the cell's molecules. The change of work function is that of the vacuum level over the face, against that under the slab. It leaves out band bending.", "layers": [{"molecules_per_nm²": 4.95, "area_per_molecule_Å²": 20.2, "molecules_in_the_cell": 3, "k_points": "3×2", "energy_of_the_equation_per_molecule_eV": {"rev-vdW-DF2": -2.26, "r²SCAN+rVV10": -2.41, "optB88-vdW": -2.74, "BEEF-vdW": -1.79}, "energy_per_area_in_rev-vdW-DF2_eV_per_nm²": -11.2, "change_of_work_function_eV": {"rev-vdW-DF2": -1.17, "r²SCAN+rVV10": -1.07, "optB88-vdW": -1.17, "BEEF-vdW": -1.12}, "tilt_of_each_tail_degrees": [32, 33, 32], "thickness_Å": 14.8, "gauche_bonds_within_the_cell's_tails": 0, "each_molecule's_bonds_to_the_face_Å": ["O–Ti 2.14", "O–Ti 1.86", "O–Ti 1.91"], "packings_relaxed_with_the_potential": 476, "DFT's_other_packings_above_it_eV_per_molecule": [0.0, 0.04, 0.04], "notes_on_the_results": {"doubts": ["Protons moved as it relaxed. In each cell the molecules have given 2 to the face, where by the equation they give 3. The values are of the relaxed structure."]}}, {"molecules_per_nm²": 3.3, "area_per_molecule_Å²": 30.3, "molecules_in_the_cell": 1, "k_points": "3×3", "energy_of_the_equation_per_molecule_eV": {"rev-vdW-DF2": -2.37, "r²SCAN+rVV10": -2.54, "optB88-vdW": -2.85, "BEEF-vdW": -2.01}, "energy_per_area_in_rev-vdW-DF2_eV_per_nm²": -7.8, "change_of_work_function_eV": {"rev-vdW-DF2": -0.65, "r²SCAN+rVV10": -0.54, "optB88-vdW": -0.64, "BEEF-vdW": -0.59}, "tilt_of_each_tail_degrees": [55], "thickness_Å": 10.5, "gauche_bonds_within_the_cell's_tails": 0, "each_molecule's_bonds_to_the_face_Å": ["O–Ti 1.82"], "packings_relaxed_with_the_potential": 197, "DFT's_other_packings_above_it_eV_per_molecule": [0.05, 0.08]}], "between_the_densities": {"molecules_per_nm²_with_the_lowest_energy_per_molecule": {"rev-vdW-DF2": 3.3, "r²SCAN+rVV10": 3.3, "optB88-vdW": 3.3, "BEEF-vdW": 3.3}, "one_density_is_within_0.05_eV_of_the_lowest_in_every_method": true, "energy_of_each_added_molecule_eV": {"from 3.30 to 4.95 per nm²": {"rev-vdW-DF2": -2.0, "r²SCAN+rVV10": -2.2, "optB88-vdW": -2.5, "BEEF-vdW": -1.4}}, "note": "An added molecule's energy is a small difference between two layers, which magnifies their errors several times."}, "structure_of_one_layer": {"molecules_per_nm²": 4.95, "cell_Å": [[5.502, 0.0, 0.0], [0.0, 11.005, 0.0], [0.0, 0.0, 42.0]], "atoms_Å": ["Ti 2.75 2.67 1.09 held", "Ti 5.50 10.92 1.09 held", "O 1.37 1.44 1.02 held", "O 4.13 4.18 1.00 held", "O 4.11 1.43 1.01 held", "O 1.38 4.19 1.01 held", "Sr 5.50 2.71 2.84 held", "Sr 2.74 10.96 2.84 held", "O 2.76 2.79 2.94 held", "O 5.49 0.02 2.94 held", "Ti 5.47 10.99 4.93", "Ti 2.73 2.72 4.87", "O 4.04 4.19 4.99", "O 1.47 1.30 4.85", "O 1.32 4.04 4.96", "O 4.22 1.48 4.85", "Sr 2.69 10.92 6.82", "Sr 5.46 2.82 6.80", "O 0.00 0.26 6.94", "O 2.76 2.52 6.91", "Ti 2.77 2.88 8.70", "Ti 5.49 10.80 8.81", "O 1.88 1.16 9.20", "O 4.08 4.17 8.62", "O 4.57 1.61 9.26", "O 1.31 3.92 8.77", "Ti 2.75 8.17 1.09 held", "Ti 5.50 5.42 1.09 held", "O 1.37 6.94 1.02 held", "O 4.13 9.68 1.00 held", "O 4.11 6.93 1.01 held", "O 1.38 9.69 1.01 held", "Sr 5.50 8.21 2.84 held", "Sr 2.74 5.46 2.84 held", "O 2.76 8.29 2.94 held", "O 5.49 5.52 2.94 held", "Ti 5.47 5.50 4.98", "Ti 2.72 8.20 4.97", "O 4.06 9.73 4.98", "O 1.46 6.80 4.86", "O 1.29 9.58 4.99", "O 4.22 6.97 4.86", "Sr 2.71 5.55 6.91", "Sr 5.45 8.16 6.90", "O 0.02 5.57 6.87", "O 2.78 8.15 6.85", "Ti 2.68 8.17 8.96", "Ti 5.44 5.56 9.04", "O 1.43 6.76 8.87", "O 4.03 9.79 8.72", "O 4.16 6.97 8.86", "O 1.31 9.54 8.53", "O 0.49 10.42 10.85", "C 0.32 11.15 12.09", "C -0.94 10.68 12.82", "C -0.91 10.95 14.32", "C -2.08 10.27 15.03", "C -2.04 10.37 16.56", "C -3.19 9.61 17.21", "C -3.18 9.66 18.74", "C -4.34 8.90 19.38", "C -4.33 8.96 20.90", "C -5.51 8.24 21.56", "C -5.48 8.31 23.09", "C -6.72 7.72 23.74", "H 0.27 12.22 11.84", "H 1.21 10.98 12.71", "H -1.03 9.59 12.65", "H -1.83 11.13 12.35", "H -0.92 12.04 14.53", "H 0.04 10.57 14.74", "H -3.04 10.70 14.66", "H -2.09 9.20 14.74", "H -2.06 11.43 16.87", "H -1.08 9.96 16.92", "H -3.16 8.55 16.89", "H -4.15 10.01 16.84", "H -2.22 9.25 19.11", "H -3.20 10.72 19.07", "H -5.30 9.32 19.00", "H -4.32 7.85 19.05", "H -4.32 10.01 21.23", "H -3.38 8.52 21.28", "H -5.52 7.18 21.24", "H -6.45 8.68 21.19", "H -4.57 7.80 23.46", "H -5.37 9.37 23.39", "H -7.63 8.26 23.43", "H -6.67 7.76 24.84", "H -6.86 6.66 23.45", "O 5.24 5.20 10.85", "C 4.30 4.34 11.47", "C 4.26 4.44 12.99", "C 3.15 3.55 13.56", "C 3.05 3.61 15.08", "C 1.90 2.80 15.67", "C 1.82 2.89 17.19", "C 0.68 2.08 17.81", "C 0.61 2.19 19.33", "C -0.53 1.38 19.95", "C -0.60 1.47 21.47", "C -1.76 0.67 22.06", "C -1.84 0.75 23.59", "H 4.52 3.28 11.21", "H 3.28 4.56 11.07", "H 4.08 5.49 13.28", "H 5.24 4.15 13.40", "H 3.31 2.50 13.24", "H 2.18 3.85 13.11", "H 4.00 3.27 15.52", "H 2.94 4.67 15.40", "H 2.00 1.74 15.37", "H 0.94 3.14 15.23", "H 1.72 3.95 17.49", "H 2.78 2.55 17.63", "H -0.29 2.43 17.38", "H 0.77 1.02 17.51", "H 1.58 1.84 19.76", "H 0.51 3.25 19.62", "H -0.43 0.32 19.64", "H -1.49 1.72 19.52", "H -0.69 2.53 21.77", "H 0.35 1.11 21.91", "H -2.71 1.03 21.62", "H -1.67 -0.39 21.75", "H -0.91 0.38 24.05", "H -2.67 0.15 23.98", "H -1.98 1.79 23.92", "O 2.41 8.57 10.81", "C 2.43 7.58 11.84", "C 1.32 7.84 12.84", "C 1.35 6.91 14.05", "C 0.22 7.21 15.04", "C 0.19 6.26 16.23", "C -0.96 6.54 17.20", "C -1.00 5.58 18.38", "C -2.15 5.85 19.35", "C -2.20 4.87 20.52", "C -3.33 5.14 21.50", "C -3.38 4.14 22.66", "C -4.49 4.44 23.67", "H 3.42 7.61 12.34", "H 2.31 6.57 11.40", "H 0.35 7.74 12.32", "H 1.40 8.88 13.20", "H 2.32 6.99 14.56", "H 1.26 5.86 13.70", "H 0.32 8.25 15.40", "H -0.75 7.16 14.51", "H 1.15 6.33 16.78", "H 0.11 5.22 15.87", "H -1.92 6.49 16.65", "H -0.88 7.58 17.57", "H -1.08 4.54 18.00", "H -0.04 5.63 18.93", "H -2.07 6.88 19.73", "H -3.11 5.80 18.79", "H -1.23 4.90 21.06", "H -2.29 3.83 20.13", "H -4.30 5.12 20.96", "H -3.23 6.17 21.90", "H -3.51 3.13 22.25", "H -2.41 4.14 23.18", "H -4.35 5.43 24.14", "H -4.53 3.69 24.47", "H -5.48 4.45 23.18", "H 5.25 2.24 9.58", "H 2.45 0.53 9.69", "H 1.21 9.69 10.92"]}, "run_times": ["rev-vdW-DF2 relaxation of a molecule in VASP, with the learned potential PET-MAD-S choosing the steps, 2 runs (39 atoms): 307 to 348 s each on 32 vCPUs (AMD EPYC).", "single points of a molecule in VASP, in rev-vdW-DF2, optB88-vdW, BEEF-vdW (39 atoms): 486 s on 32 vCPUs (AMD EPYC).", "single points of a molecule in VASP, in r²SCAN+rVV10 (39 atoms): 448 s on 32 vCPUs (AMD EPYC).", "search over packings with the learned potential PET-MAD-S and D3, 6 runs (79 to 169 atoms): 686 to 1,847 s each on 32 vCPUs (AMD EPYC, Intel Xeon).", "rev-vdW-DF2 relaxation in VASP, with the learned potential PET-MAD-S choosing the steps, 9 runs (52 to 169 atoms): 375 to 2,088 s each on 32 vCPUs (AMD EPYC, Intel Xeon).", "single points in VASP, in rev-vdW-DF2, optB88-vdW, BEEF-vdW, 3 runs (52 to 169 atoms): 355 to 1,067 s each on 32 vCPUs (AMD EPYC, Intel Xeon).", "single points in VASP, in r²SCAN+rVV10, 4 runs (26 to 169 atoms): 439 to 1,742 s each on 32 vCPUs (AMD EPYC, Intel Xeon).", "single points in VASP, in rev-vdW-DF2, with spin, 2 runs (65 to 169 atoms): 213 to 1,287 s each on 32 vCPUs (Intel Xeon).", "search over packings with the learned potential PET-MAD-S and D3, 6 runs (35 to 65 atoms): 126 to 338 s each on 16 vCPUs (AMD EPYC, Intel Xeon).", "rev-vdW-DF2 relaxation in VASP, with the learned potential PET-MAD-S choosing the steps, 2 runs (26 atoms): 389 to 995 s each on 16 vCPUs (AMD EPYC).", "single points in VASP, in rev-vdW-DF2, optB88-vdW, BEEF-vdW (26 atoms): 370 s on 16 vCPUs (AMD EPYC)."]}